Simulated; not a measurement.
{"title": "Ordered monolayers of R–PO(OH)₂ (R = phenyl) on bare RuAl(110)", "method": "Plane-wave PAW DFT in VASP 6.6.1, at 0 K with no vibrations. rev-vdW-DF2 relaxed the structures, and r²SCAN+rVV10, optB88-vdW and BEEF-vdW are single points on those. The three vdW-DFs use VASP's recommended PAW datasets at 500 eV, and r²SCAN+rVV10 harder ones at 600 eV. The single points have real-space projectors, a dipole correction and on a metal a finer mesh of k-points than the relaxations. Smearing is Gaussian, of 0.15 eV on a metal and otherwise 0.03, and energies are extrapolated to none. At each density, rigid molecules with extended chains were packed from random starts, the learned potential PET-MAD-S with D3 relaxed and varied the best of those, and DFT relaxed the lowest few. The free molecule is the lowest of up to four conformers, with its chain extended. Where a layer seemed to lie too high it had a further start, which was built from a like layer with another tail or on a like face, or came from a longer search on the potential. A further search started with a ring lying flat on the face, and kept only layers whose every molecule is bound to it.", "known_errors": "This kind of calculation missed our marks against measured monolayers, each of which was compared at its measured density, or else at the one with the lowest energy per molecule. For 33 layers the change of work function was off by 0.5 to 0.6 eV (69 to 87%, by the functional), mostly too negative, which is about as poor as guessing one value. Only 8 of those were measured from a clean face, and there rev-vdW-DF2 was off by 0.4 eV (56%). The tilts of 22 were off by 23° (109%), mostly too large. The thicknesses of 13 were off by 18%, and the densities of 18 by 19%, both mostly too small. The energies are unchecked. A second, harder search of 55 random layers found a packing over 0.1 eV lower for 3 of them, by up to 0.3 eV (16%). It moved their changes of work function, which depend strongly on the packing, by about 0.14 eV (12%) on average, and by up to 1.6 eV. Finer k-points moved 16 layers' energies by at most 0.02 eV (0.3% on average). The layer is a perfect crystal with at most three molecules in its cell, on a flat face. So small a cell can space the heads unevenly, which overstates a layer's crowding. A real layer has disordered chains, domains and pinholes, and may rebuild the face, as thiolates do on Cu, Ag and Au by binding adatoms. The search started from the stated form of the head, with acidic protons free to move, so another form may be lower. No barrier to forming the layer, or to its falling apart, was calculated. The energies leave out the entropy that a gas loses on binding, and any solvent, so they don't by themselves say which density forms. ", "face": {"name": "bare RuAl(110)", "made": "The slab was cut from the bulk crystal, with 4 atomic layers. The lowest 2 are held at the bulk's places. It keeps the lattice constants of r²SCAN+rVV10, and was relaxed again in each layer's own cell.", "caveat": "In r²SCAN+rVV10 this slab is slightly lower with weak magnetic moments, which may be an artefact of the functional."}, "molecule": {"formula": "C₆H₇O₃P", "smiles": "OP(=O)(O)c1ccccc1", "R": "phenyl"}, "equation": "R–PO(OH)₂ → RPO₃* + H₂", "notation": "* marks what is on the face, and a negative energy is downhill from the clean face and the gas. A tilt is from the face's normal, and the thickness runs from the clean face's highest atom to each molecule's highest, both other than H, and is averaged over the cell's molecules. The change of work function is that of the vacuum level over the face, against that under the slab.", "layers": [{"molecules_per_nm²": 3.99, "area_per_molecule_Å²": 25.1, "molecules_in_the_cell": 2, "k_points": "5×7", "energy_per_area_in_rev-vdW-DF2_eV_per_nm²": -8.9, "work_function_of_the_clean_slab_eV": {"rev-vdW-DF2": 4.94, "r²SCAN+rVV10": 4.81, "optB88-vdW": 4.92, "BEEF-vdW": 4.91}, "tilt_of_each_tail_degrees": [11, 11], "thickness_Å": 6.9, "each_molecule's_bonds_to_the_face_Å": ["O–Al 1.85, O–Al 1.87, O–Ru 2.15, O–Ru 2.46", "O–Al 1.85, O–Al 1.87, O–Ru 2.14, O–Ru 2.50"], "packings_relaxed_with_the_potential": 78, "DFT's_other_packings_above_it_eV_per_molecule": [0.03, 0.15]}, {"molecules_per_nm²": 3.19, "area_per_molecule_Å²": 31.3, "molecules_in_the_cell": 2, "k_points": "4×8", "energy_per_area_in_rev-vdW-DF2_eV_per_nm²": -9.0, "change_of_work_function_eV": {"rev-vdW-DF2": -1.55, "r²SCAN+rVV10": -1.59, "optB88-vdW": -1.52, "BEEF-vdW": -1.45}, "work_function_of_the_clean_slab_eV": {"rev-vdW-DF2": 4.94, "r²SCAN+rVV10": 4.82, "optB88-vdW": 4.92, "BEEF-vdW": 4.91}, "tilt_of_each_tail_degrees": [29, 40], "thickness_Å": 6.7, "each_molecule's_bonds_to_the_face_Å": ["O–Al 1.80, O–Al 1.81, O–Al 1.87"], "packings_relaxed_with_the_potential": 80, "DFT's_other_packings_above_it_eV_per_molecule": [0.69], "doubts": ["Some of these results are doubtful; see the notes after them."], "notes_on_the_results": {"doubts": ["The molecules have pulled 1 Al a cell out of the face, so they may go on to etch it."]}}], "between_the_densities": {"molecules_per_nm²_with_the_lowest_energy_per_molecule": {"rev-vdW-DF2": 3.19, "r²SCAN+rVV10": 3.19, "optB88-vdW": 3.19, "BEEF-vdW": 3.19}, "one_density_is_within_0.05_eV_of_the_lowest_in_every_method": true, "note": "An added molecule's energy is a small difference between two layers, which magnifies their errors several times."}, "structure_of_one_layer": {"molecules_per_nm²": 3.19, "cell_Å": [[-8.93, 8.42, 0.0], [-2.977, -4.21, 0.0], [0.0, 0.0, 30.0]], "atoms_Å": ["Ru -2.98 2.10 1.00 held", "Al -4.47 4.21 1.00 held", "Ru -5.95 4.21 3.10 held", "Al -7.44 2.10 3.10 held", "Ru -8.95 2.04 5.26", "Al -7.50 4.17 5.09", "Ru -8.88 4.31 7.26", "Al -7.46 6.53 7.39", "Ru -8.93 6.31 1.00 held", "Al -1.49 0.00 1.00 held", "Ru -2.98 0.00 3.10 held", "Al -4.47 -2.10 3.10 held", "Ru -2.96 2.11 5.22", "Al -4.47 -0.00 5.22", "Ru -4.37 -1.86 7.29", "Al -4.31 2.15 7.30", "Ru -2.98 -2.10 1.00 held", "Al -4.47 0.00 1.00 held", "Ru -5.95 0.00 3.10 held", "Al -4.47 2.10 3.10 held", "Ru -5.94 2.10 5.34", "Al -4.46 4.21 5.21", "Ru -6.27 4.26 7.24", "Al -7.51 1.97 7.47", "Ru -8.93 2.10 1.00 held", "Al -10.42 4.21 1.00 held", "Ru 0.00 0.00 3.10 held", "Al -1.49 -2.10 3.10 held", "Ru -2.91 -2.10 5.22", "Al -1.48 0.02 5.16", "Ru -2.89 0.10 7.33", "Al -4.79 -2.20 9.73", "Ru -5.95 2.10 1.00 held", "Al -7.44 4.21 1.00 held", "Ru -8.93 4.21 3.10 held", "Al -7.44 6.31 3.10 held", "Ru -8.99 6.31 5.26", "Al -10.42 4.16 5.19", "Ru -3.03 -4.03 7.25", "Al -1.45 -2.06 7.81", "O -1.21 -1.65 9.62", "P -2.14 -1.02 10.68", "O -3.43 -1.83 10.86", "O -2.48 0.46 10.37", "C -1.26 -1.02 12.24", "C 0.10 -0.66 12.27", "C 0.76 -0.54 13.48", "C 0.08 -0.77 14.68", "C -1.27 -1.14 14.66", "C -1.94 -1.26 13.44", "H 0.63 -0.49 11.32", "H 1.82 -0.26 13.50", "H 0.60 -0.66 15.64", "H -1.80 -1.33 15.60", "H -2.99 -1.55 13.42", "O -7.87 -0.97 8.66", "P -7.13 -0.08 9.73", "O -6.79 1.26 9.06", "O -5.91 -0.85 10.26", "C -8.26 0.15 11.09", "C -9.64 0.03 10.89", "C -10.52 0.20 11.96", "C -10.02 0.49 13.24", "C -8.64 0.62 13.43", "C -7.76 0.45 12.37", "H -10.04 -0.20 9.90", "H -11.59 0.11 11.79", "H -10.71 0.63 14.07", "H -8.25 0.85 14.43", "H -6.68 0.54 12.53"]}, "run_times": ["rev-vdW-DF2 relaxation of a molecule in VASP, with the learned potential PET-MAD-S choosing the steps, 2 runs (17 atoms): 363 to 450 s each on 32 vCPUs (AMD EPYC, Intel Xeon).", "single points of a molecule in VASP, in rev-vdW-DF2, optB88-vdW, BEEF-vdW (17 atoms): 207 s on 32 vCPUs (Intel Xeon).", "single points of a molecule in VASP, in r²SCAN+rVV10 (17 atoms): 248 s on 32 vCPUs (AMD EPYC).", "rev-vdW-DF2 relaxation of a molecule in VASP, with the learned potential PET-MAD-S choosing the steps (2 atoms): 160 s on 8 vCPUs (AMD EPYC).", "single points of a molecule in VASP, in rev-vdW-DF2, optB88-vdW, BEEF-vdW (2 atoms): 206 s on 8 vCPUs (AMD EPYC).", "single points of a molecule in VASP, in r²SCAN+rVV10 (2 atoms): 183 s on 8 vCPUs (AMD EPYC).", "search over packings with the learned potential PET-MAD-S and D3, 5 runs (62 to 70 atoms): 239 to 428 s each on 32 vCPUs (AMD EPYC, Intel Xeon).", "rev-vdW-DF2 relaxation in VASP, with the learned potential PET-MAD-S choosing the steps, 8 runs (62 to 70 atoms): 1,386 to 3,745 s each on 32 vCPUs (AMD EPYC, Intel Xeon).", "rev-vdW-DF2 relaxation in VASP, with the learned potential PET-MAD-S choosing the steps, 6 runs (32 to 40 atoms): 778 to 2,738 s each on 16 vCPUs (AMD EPYC, Intel Xeon).", "single points in VASP, in rev-vdW-DF2, optB88-vdW, BEEF-vdW, 3 runs (62 to 70 atoms): 3,065 to 4,272 s each on 32 vCPUs (AMD EPYC).", "single points in VASP, in rev-vdW-DF2, optB88-vdW, BEEF-vdW, 3 runs (32 to 40 atoms): 2,331 to 3,128 s each on 16 vCPUs (AMD EPYC).", "single points in VASP, in r²SCAN+rVV10, 4 runs (32 to 70 atoms): 2,506 to 4,193 s each on 32 vCPUs (AMD EPYC).", "single points in VASP, in rev-vdW-DF2, with spin, 2 runs (62 to 70 atoms): 643 to 901 s each on 32 vCPUs (AMD EPYC)."]}